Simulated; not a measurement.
{"material": "P-6m2 WN(10-10) on F-43m AlP(110)", "family": "metals on semiconductors and insulators", "design": {"substrate": "AlP", "film": "WN", "fit": 1}, "method": "One abrupt interface between two stoichiometric slabs in vacuum, at 0 K, with the film strained to the substrate. Indices are on the axes of each space group's standard setting. Each crystal was relaxed beforehand in r²SCAN+rVV10 in VASP. The learned potential PET-MAD ranked its faces and endings, and with D3 chose the arrangement, and but for magnetic metals and some other magnets set the film's thinning and inner displacements and each slab's far face, which DFT holds as they are. r²SCAN+rVV10 in our DFT code (PAW, 480 eV, dipole correction) relaxed up to 6 Å on each side of the interface, and the same atoms of each slab alone, for up to three pairs of endings. The values are those of the pair with the highest work of separation less the cost of its two cuts, which is the potential's less what the bare slabs gain in DFT. Band edges are those of the unstrained bulk crystals in HSE06, plus any spin–orbit shift from r²SCAN in VASP, lined up by the atoms' potentials in each slab's middle, and followed to the interface along any field there.", "check_against_measurements": {"summary": "The barriers were compared with published measurements on 249 pairs, whatever face was measured and with a pair's two barriers related by its measured gap, and were 0.45 eV off for electrons and 0.53 for holes (root mean square), with the largest misses on wide gaps. Their differences between two substrates under one metal beat predicting none, though for electrons only narrowly without the gaps of over 5 eV, but those between two metals on one substrate didn't: they were 0.44 eV off against 0.38, though 70% of those measured at 0.2 eV or more had the right sign. The works were compared with those of 62 pairs, mostly from liquid drops on ceramics or glass and then raised by 28% (the median by which the solid metals' calculated surface energies exceed their liquids' measured surface tensions), and were 0.76 J/m² too high on average, most of all on nitrides, SiC and diamond, and their differences were worse than predicting none (1.04 against 0.54 J/m²). The dipole is unchecked. Where two metals' barriers were calculated to differ by 0.65 eV or more, the measured difference was typically a third of that, so a ranking of metals is the calculation's, and may not hold in real contacts. The 25 electron barriers that were calculated at 0.6 eV or less, with 1.5 eV or more for holes, were 0.5 eV too low on average. About a fifth of the library was added after this comparison: most of its magnets, ordered alloys and semimetals, every crystal of over 24 atoms, and those with Pr, Nd or a noble gas. Eleven electron barriers with those metals, seven of them Cr's, were then 0.77 eV off, or 0.43 without Cr on BN, which was 2.2 eV too low. Three more were stopped unfinished.", "properties": {"electron barrier": {"bar": "missed, with an error in a change of substrate of 0.63 eV, against a bar of 0.40 and 1.31 for predicting no change", "least_change_taken_as_resolved": "0.65 eV"}, "hole barrier": {"bar": "missed, with an error in a change of substrate of 0.80 eV, against a bar of 0.40 and 1.71 for predicting no change", "least_change_taken_as_resolved": "0.8 eV"}}, "failed": {"a barrier's change between two metals on one substrate": "an error of 0.44 eV, against a bar of 0.40 and 0.38 for predicting no change", "work of separation": "an error in a change of 1.04 J/m², against a bar of 0.45 and 0.54 for predicting no change"}}, "known_limit": "Against measurements of liquid metals on crystals with a gap, this method's works of separation did worse than predicting no change. They are those of ideal, clean faces, and can be many times the measured ones, above all on diamond, SiC and nitrides. Our DFT code often warns that a k-mesh, which is shifted off Γ, lacks the crystal's symmetry. For 107 bulk crystals with that warning, the HSE06 gaps were within 0.1 eV of VASP's. Its effect on the slabs is untested.", "warnings": ["Nothing tests how far the two crystals would react in time, or whether this interface could be grown. Other faces, endings or oxygen contents can give very different values."], "substrate": {"formula": "AlP", "space_group": "F-43m", "lattice_lengths_A": [5.464, 5.464, 5.464], "face": "(110)", "cells_in_the_ending": 1, "outer_planes_before_relaxing": "AlP, AlP at 1.9 Å", "on_the_relaxed_bare_face": "each element's outermost atom lies at a depth of 0.0 Å for P and 0.6 Å for Al", "hse06_gap_eV": 2.27, "r2scan_rvv10_gap_without_spin_orbit_coupling_eV": 1.86, "spin_orbit_coupling_included": false, "bare_ionisation_energy_eV": 6.29, "bare_electron_affinity_eV": 4.03}, "film": {"formula": "WN", "space_group": "P-6m2", "lattice_lengths_A": [2.845, 2.845, 2.888], "face": "(10-10)", "cells_in_the_ending": 1, "outer_planes_before_relaxing": "N, W at 0.8 Å, N at 2.5 Å", "on_the_relaxed_bare_face": "each element's outermost atom lies at a depth of 0.0 Å for N and 0.7 Å for W", "note": "The lattice lengths are the unstrained crystal's, and the bare levels the strained film's.", "bare_work_function_eV": 5.14}, "fit": "8 cells of WN(10-10) on 3 of AlP(110), with [1-210] along [001], in 63.3 Å² and 140 atoms; the film is strained by +0.3% and −4.0% in the plane and +1.6% along its normal", "values": {"electron_barrier_eV": 0.61, "hole_barrier_eV": 1.66, "work_of_separation_J_per_m2": 0.65, "shortest_distance_across_A": 1.84, "interface_dipole_eV": 0.5}, "standard_errors": {}, "definitions": {"electron_barrier_eV": "The substrate's conduction edge less the Fermi level.", "hole_barrier_eV": "The Fermi level less the substrate's valence edge.", "work_of_separation_J_per_m2": "The energy to part the interface into two relaxed slabs, with the film still strained.", "shortest_distance_across_A": "The shortest distance between an atom of the substrate and one of the film.", "interface_dipole_eV": "How far joining raises the film's levels against the substrate's, from where a common vacuum level puts them."}, "search": ["the learned potential PET-MAD, with D3's dispersion, relaxed 32 placings, and has a work of separation of 0.48 J/m² for this one", "AlP ends, before relaxing and in one cell of its face, in AlP, AlP at 1.9 Å", "WN ends, before relaxing and in one cell of its face, in N, W at 0.8 Å, N at 2.5 Å"], "other_endings": [], "bonding": "shortest distance across 1.84 Å (N–P, the film's atom first); contacts within 1.17 times their covalent radii and 0.7 Å of both atoms' shortest: N–P 1.6 per nm² at 1.84 Å, N–Al 4.7 per nm² at 1.92–1.95 Å, W–P 3.2 per nm² at 2.63 Å", "structure": {"cell_A": [[0.0, 5.464, 0.0], [-11.59, 0.0, 0.0], [0.0, 0.0, 43.2]], "symbols": "Al P Al P Al P Al P Al P Al P Al P Al P Al P Al P Al P Al P Al P Al P Al P Al P Al P Al P Al P Al P Al P Al P Al P Al P Al P Al P Al P Al P Al P Al P W N W N W N W N W N W N W N W N W N W N W N W N W N W N W N W N W N W N W N W N W N W N W N W N W N W N W N W N W N W N W N W N W N W N W N W N W N W N W N W N", "substrate_atoms": 60, "positions_from_the_learned_potential_A": [[-5.8, 2.33, 7.2], [-7.73, 1.22, 6.6], [-7.73, 0.0, 8.62], [-5.8, 4.1, 8.71], [-5.79, 2.72, 10.65], [-7.73, 1.34, 10.61], [-7.73, 0.0, 12.56], [-5.8, 4.1, 12.56], [-5.8, 2.73, 14.49], [-7.73, 1.37, 14.49], [-7.73, 0.0, 16.42], [-5.8, 4.1, 16.42], [-5.8, 2.73, 18.35], [-7.73, 1.37, 18.35], [-7.72, 0.01, 20.28], [-5.8, 4.09, 20.32], [-5.8, 2.63, 22.18], [-7.73, 1.35, 22.26], [-7.87, 5.37, 24.11], [-5.79, 3.96, 24.13], [-1.94, 2.33, 7.2], [-3.87, 1.22, 6.6], [-3.86, 0.0, 8.62], [-1.93, 4.1, 8.71], [-1.93, 2.72, 10.65], [-3.86, 1.34, 10.61], [-3.86, 0.0, 12.56], [-1.93, 4.1, 12.56], [-1.93, 2.73, 14.49], [-3.86, 1.37, 14.49], [-3.86, 0.0, 16.42], [-1.93, 4.1, 16.42], [-1.93, 2.73, 18.35], [-3.86, 1.37, 18.35], [-3.87, 0.01, 20.28], [-1.96, 4.11, 20.26], [-1.94, 2.72, 22.14], [-3.86, 1.35, 22.26], [-3.71, 5.37, 24.11], [-1.77, 4.2, 23.9], [-9.66, 2.33, 7.2], [-0.0, 1.22, 6.6], [-0.0, 0.0, 8.62], [-9.66, 4.1, 8.71], [-9.66, 2.72, 10.65], [-11.59, 1.34, 10.61], [0.0, 0.0, 12.56], [-9.66, 4.1, 12.56], [-9.66, 2.73, 14.49], [0.0, 1.37, 14.49], [0.0, 0.0, 16.42], [-9.66, 4.1, 16.42], [-9.66, 2.73, 18.35], [0.0, 1.37, 18.35], [-0.0, 5.44, 20.24], [-9.64, 4.11, 20.26], [-9.65, 2.72, 22.14], [-0.0, 1.47, 22.05], [-0.0, 0.16, 23.92], [-9.82, 4.2, 23.89], [-1.46, 4.44, 36.6], [-0.01, 0.34, 35.85], [-1.45, 0.34, 34.19], [-0.0, 1.71, 33.33], [-1.46, 4.44, 31.69], [-0.01, 0.34, 30.84], [-1.44, 0.33, 29.16], [-0.0, 1.69, 28.35], [-1.46, 4.36, 26.5], [-11.59, 0.39, 25.82], [-10.15, 4.44, 36.6], [-8.7, 0.34, 35.85], [-10.14, 0.34, 34.19], [-8.7, 1.71, 33.33], [-10.15, 4.44, 31.69], [-8.7, 0.34, 30.84], [-10.16, 0.33, 29.16], [-8.72, 1.69, 28.39], [-10.13, 4.36, 26.5], [-8.56, 0.38, 25.89], [-7.25, 4.44, 36.6], [-5.8, 0.34, 35.85], [-7.24, 0.34, 34.19], [-5.8, 1.71, 33.33], [-7.25, 4.44, 31.69], [-5.8, 0.34, 30.84], [-7.26, 0.34, 29.22], [-5.8, 1.73, 28.43], [-7.23, 4.45, 26.81], [-5.79, 0.4, 26.07], [-4.36, 4.44, 36.6], [-2.9, 0.34, 35.85], [-4.34, 0.34, 34.19], [-2.9, 1.71, 33.33], [-4.35, 4.44, 31.69], [-2.91, 0.34, 30.84], [-4.35, 0.34, 29.22], [-2.88, 1.7, 28.39], [-4.35, 4.45, 26.81], [-3.03, 0.38, 25.89], [-1.46, 1.71, 36.6], [-0.01, 3.07, 35.85], [-1.45, 3.08, 34.19], [-0.0, 4.44, 33.33], [-1.46, 1.71, 31.69], [-0.01, 3.08, 30.84], [-1.44, 3.08, 29.15], [-0.01, 4.44, 28.28], [-1.48, 1.71, 26.72], [-0.0, 2.97, 25.96], [-10.15, 1.71, 36.6], [-8.7, 3.07, 35.85], [-10.14, 3.08, 34.19], [-8.7, 4.44, 33.33], [-10.15, 1.71, 31.69], [-8.7, 3.08, 30.84], [-10.16, 3.08, 29.15], [-8.73, 4.45, 28.36], [-10.11, 1.71, 26.72], [-8.6, 3.03, 26.02], [-7.25, 1.71, 36.6], [-5.8, 3.07, 35.85], [-7.24, 3.08, 34.19], [-5.8, 4.44, 33.33], [-7.25, 1.71, 31.69], [-5.8, 3.08, 30.84], [-7.27, 3.09, 29.22], [-5.8, 4.44, 28.43], [-7.2, 1.75, 26.77], [-5.8, 3.18, 25.79], [-4.36, 1.71, 36.6], [-2.9, 3.07, 35.85], [-4.34, 3.08, 34.19], [-2.9, 4.44, 33.33], [-4.35, 1.71, 31.69], [-2.91, 3.08, 30.84], [-4.33, 3.09, 29.22], [-2.87, 4.45, 28.36], [-4.39, 1.75, 26.78], [-3.0, 3.03, 26.03]], "relaxed_positions_A": [[-5.8, 2.33, 7.2], [-7.73, 1.22, 6.6], [-7.73, 0.0, 8.62], [-5.8, 4.1, 8.71], [-5.79, 2.72, 10.65], [-7.73, 1.34, 10.61], [-7.73, 0.0, 12.56], [-5.8, 4.1, 12.56], [-5.8, 2.73, 14.49], [-7.73, 1.37, 14.49], [-7.73, 0.0, 16.42], [-5.8, 4.1, 16.42], [-5.8, 2.73, 18.35], [-7.73, 1.37, 18.35], [-7.72, 0.01, 20.3], [-5.8, 4.09, 20.31], [-5.8, 2.67, 22.21], [-7.72, 1.36, 22.26], [-7.84, 5.4, 24.14], [-5.8, 4.02, 24.13], [-1.94, 2.33, 7.2], [-3.87, 1.22, 6.6], [-3.86, 0.0, 8.62], [-1.93, 4.1, 8.71], [-1.93, 2.72, 10.65], [-3.86, 1.34, 10.61], [-3.86, 0.0, 12.56], [-1.93, 4.1, 12.56], [-1.93, 2.73, 14.49], [-3.86, 1.37, 14.49], [-3.86, 0.0, 16.42], [-1.93, 4.1, 16.42], [-1.93, 2.73, 18.35], [-3.86, 1.37, 18.35], [-3.87, 0.01, 20.3], [-1.96, 4.11, 20.26], [-1.94, 2.72, 22.16], [-3.87, 1.36, 22.26], [-3.75, 5.4, 24.14], [-1.8, 4.22, 23.91], [-9.66, 2.33, 7.2], [-0.0, 1.22, 6.6], [-0.0, 0.0, 8.62], [-9.66, 4.1, 8.71], [-9.66, 2.72, 10.65], [-11.59, 1.34, 10.61], [0.0, 0.0, 12.56], [-9.66, 4.1, 12.56], [-9.66, 2.73, 14.49], [0.0, 1.37, 14.49], [0.0, 0.0, 16.42], [-9.66, 4.1, 16.42], [-9.66, 2.73, 18.35], [0.0, 1.37, 18.35], [-0.0, 5.43, 20.25], [-9.63, 4.11, 20.26], [-9.65, 2.72, 22.16], [-0.0, 1.48, 22.04], [-0.0, 0.16, 23.91], [-9.8, 4.22, 23.91], [-1.45, 4.43, 36.64], [0.0, 0.33, 35.9], [-1.44, 0.33, 34.23], [0.0, 1.7, 33.37], [-1.45, 4.43, 31.73], [-0.0, 0.33, 30.88], [-1.43, 0.34, 29.23], [-0.0, 1.68, 28.39], [-1.47, 4.36, 26.52], [-11.59, 0.38, 25.82], [-10.14, 4.43, 36.64], [-8.69, 0.33, 35.9], [-10.13, 0.33, 34.23], [-8.69, 1.7, 33.37], [-10.14, 4.43, 31.73], [-8.7, 0.33, 30.88], [-10.17, 0.34, 29.22], [-8.71, 1.67, 28.44], [-10.12, 4.36, 26.52], [-8.57, 0.36, 25.9], [-7.25, 4.43, 36.64], [-5.79, 0.33, 35.9], [-7.24, 0.33, 34.23], [-5.79, 1.7, 33.37], [-7.24, 4.43, 31.73], [-5.8, 0.33, 30.88], [-7.25, 0.32, 29.26], [-5.8, 1.72, 28.48], [-7.23, 4.44, 26.88], [-5.8, 0.4, 26.11], [-4.35, 4.43, 36.64], [-2.9, 0.33, 35.9], [-4.34, 0.33, 34.23], [-2.89, 1.7, 33.37], [-4.35, 4.43, 31.73], [-2.9, 0.33, 30.88], [-4.34, 0.32, 29.26], [-2.88, 1.67, 28.44], [-4.36, 4.44, 26.88], [-3.02, 0.36, 25.9], [-1.45, 1.7, 36.64], [0.0, 3.06, 35.9], [-1.44, 3.06, 34.23], [0.0, 4.43, 33.37], [-1.45, 1.7, 31.73], [-0.0, 3.06, 30.88], [-1.43, 3.05, 29.19], [-0.0, 4.44, 28.35], [-1.49, 1.68, 26.75], [-0.0, 3.0, 26.04], [-10.14, 1.7, 36.64], [-8.69, 3.06, 35.9], [-10.13, 3.06, 34.23], [-8.69, 4.43, 33.37], [-10.14, 1.7, 31.73], [-8.7, 3.06, 30.88], [-10.17, 3.05, 29.19], [-8.79, 4.44, 28.4], [-10.1, 1.68, 26.75], [-8.6, 3.02, 26.09], [-7.25, 1.7, 36.64], [-5.79, 3.06, 35.9], [-7.24, 3.06, 34.23], [-5.79, 4.43, 33.37], [-7.24, 1.7, 31.73], [-5.8, 3.06, 30.88], [-7.28, 3.09, 29.26], [-5.8, 4.42, 28.5], [-7.2, 1.74, 26.84], [-5.8, 3.21, 25.77], [-4.35, 1.7, 36.64], [-2.9, 3.06, 35.9], [-4.34, 3.06, 34.23], [-2.89, 4.43, 33.37], [-4.35, 1.7, 31.73], [-2.9, 3.06, 30.88], [-4.32, 3.08, 29.26], [-2.81, 4.44, 28.4], [-4.39, 1.74, 26.84], [-2.99, 3.02, 26.09]], "largest_force_eV_per_A": 0.073}, "run_times": ["structure search with the learned potential PET-MAD and D3 (140 atoms): 235 s on 16 vCPUs (AMD EPYC).", "r²SCAN+rVV10 potentials and edges of a bulk crystal in our DFT code (2 atoms): 12 s on 16 vCPUs (AMD EPYC).", "HSE06 band edges of a bulk crystal in our DFT code (2 atoms): 4 s on 16 vCPUs (AMD EPYC).", "r²SCAN+rVV10 relaxation of a slab in our DFT code, 3 runs (60 to 140 atoms): 24 to 191 s each on 16 vCPUs (AMD EPYC).", "r²SCAN+rVV10 single point of a slab in our DFT code, 3 runs (60 to 140 atoms): 41 to 204 s each on 16 vCPUs (AMD EPYC)."]}